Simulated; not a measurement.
{"material": "P6/mmm HfB₂(10-11) on F-43m GaSb(110)", "family": "metals on semiconductors and insulators", "design": {"substrate": "GaSb", "film": "HfB2", "fit": 1}, "method": "One abrupt interface between two stoichiometric slabs in vacuum, at 0 K, with the film strained to the substrate. Indices are on the axes of each space group's standard setting. Each crystal was relaxed beforehand in r²SCAN+rVV10 in VASP. The learned potential PET-MAD ranked its faces and endings, and with D3 chose the arrangement, and but for magnetic metals and some other magnets set the film's thinning and inner displacements and each slab's far face, which DFT holds as they are. r²SCAN+rVV10 in our DFT code (PAW, 480 eV, dipole correction) relaxed up to 6 Å on each side of the interface, and the same atoms of each slab alone, for up to three pairs of endings. The values are those of the pair with the highest work of separation less the cost of its two cuts, which is the potential's less what the bare slabs gain in DFT. Band edges are those of the unstrained bulk crystals in HSE06, plus any spin–orbit shift from r²SCAN in VASP, lined up by the atoms' potentials in each slab's middle, and followed to the interface along any field there.", "check_against_measurements": {"summary": "The barriers were compared with published measurements on 249 pairs, whatever face was measured and with a pair's two barriers related by its measured gap, and were 0.45 eV off for electrons and 0.53 for holes (root mean square), with the largest misses on wide gaps. Their differences between two substrates under one metal beat predicting none, though for electrons only narrowly without the gaps of over 5 eV, but those between two metals on one substrate didn't: they were 0.44 eV off against 0.38, though 70% of those measured at 0.2 eV or more had the right sign. The works were compared with those of 62 pairs, mostly from liquid drops on ceramics or glass and then raised by 28% (the median by which the solid metals' calculated surface energies exceed their liquids' measured surface tensions), and were 0.76 J/m² too high on average, most of all on nitrides, SiC and diamond, and their differences were worse than predicting none (1.04 against 0.54 J/m²). The dipole is unchecked. Where two metals' barriers were calculated to differ by 0.65 eV or more, the measured difference was typically a third of that, so a ranking of metals is the calculation's, and may not hold in real contacts. The 25 electron barriers that were calculated at 0.6 eV or less, with 1.5 eV or more for holes, were 0.5 eV too low on average. About a fifth of the library was added after this comparison: most of its magnets, ordered alloys and semimetals, every crystal of over 24 atoms, and those with Pr, Nd or a noble gas. Eleven electron barriers with those metals, seven of them Cr's, were then 0.77 eV off, or 0.43 without Cr on BN, which was 2.2 eV too low. Three more were stopped unfinished.", "properties": {"electron barrier": {"bar": "missed, with an error in a change of substrate of 0.63 eV, against a bar of 0.40 and 1.31 for predicting no change", "least_change_taken_as_resolved": "0.65 eV"}, "hole barrier": {"bar": "missed, with an error in a change of substrate of 0.80 eV, against a bar of 0.40 and 1.71 for predicting no change", "least_change_taken_as_resolved": "0.8 eV"}}, "failed": {"a barrier's change between two metals on one substrate": "an error of 0.44 eV, against a bar of 0.40 and 0.38 for predicting no change", "work of separation": "an error in a change of 1.04 J/m², against a bar of 0.45 and 0.54 for predicting no change"}}, "known_limit": "Against measurements of liquid metals on crystals with a gap, this method's works of separation did worse than predicting no change. They are those of ideal, clean faces, and can be many times the measured ones, above all on diamond, SiC and nitrides. Our DFT code often warns that a k-mesh, which is shifted off Γ, lacks the crystal's symmetry. For 107 bulk crystals with that warning, the HSE06 gaps were within 0.1 eV of VASP's. Its effect on the slabs is untested.", "warnings": ["Nothing tests how far the two crystals would react in time, or whether this interface could be grown. Other faces, endings or oxygen contents can give very different values."], "substrate": {"formula": "GaSb", "space_group": "F-43m", "lattice_lengths_A": [6.11, 6.11, 6.11], "face": "(110)", "cells_in_the_ending": 1, "outer_planes_before_relaxing": "GaSb, GaSb at 2.2 Å", "on_the_relaxed_bare_face": "each element's outermost atom lies at a depth of 0.0 Å for Sb and 0.8 Å for Ga", "hse06_gap_eV": 0.61, "r2scan_rvv10_gap_without_spin_orbit_coupling_eV": 0.49, "spin_orbit_coupling_included": true, "bare_ionisation_energy_eV": 4.56, "bare_electron_affinity_eV": 3.95}, "film": {"formula": "HfB2", "space_group": "P6/mmm", "lattice_lengths_A": [3.133, 3.133, 3.475], "face": "(10-11)", "cells_in_the_ending": 1, "outer_planes_before_relaxing": "B, Hf at 0.4 Å, B at 0.7 Å, B at 2.1 Å", "on_the_relaxed_bare_face": "each element's outermost atom lies at a depth of 0.0 Å for B and 0.2 Å for Hf", "note": "The lattice lengths are the unstrained crystal's, and the bare levels the strained film's.", "bare_work_function_eV": 4.32}, "fit": "4 cells of HfB₂(10-11) on 2 of GaSb(110), with [1-210] along [001], in 52.8 Å² and 116 atoms; the film is strained by −2.0% and −2.5% in the plane and +0.5% along its normal", "values": {"electron_barrier_eV": 0.31, "hole_barrier_eV": 0.3, "work_of_separation_J_per_m2": 1.59, "shortest_distance_across_A": 2.1, "interface_dipole_eV": 0.06}, "standard_errors": {}, "definitions": {"electron_barrier_eV": "The substrate's conduction edge less the Fermi level.", "hole_barrier_eV": "The Fermi level less the substrate's valence edge.", "work_of_separation_J_per_m2": "The energy to part the interface into two relaxed slabs, with the film still strained.", "shortest_distance_across_A": "The shortest distance between an atom of the substrate and one of the film.", "interface_dipole_eV": "How far joining raises the film's levels against the substrate's, from where a common vacuum level puts them."}, "search": ["the learned potential PET-MAD, with D3's dispersion, relaxed 32 placings, and has a work of separation of 1.90 J/m² for this one", "GaSb ends, before relaxing and in one cell of its face, in GaSb, GaSb at 2.2 Å", "HfB₂ ends, before relaxing and in one cell of its face, in B, Hf at 0.4 Å, B at 0.7 Å, B at 2.1 Å"], "other_endings": [], "bonding": "shortest distance across 2.10 Å (B–Ga, the film's atom first); contacts within 1.17 times their covalent radii and 0.7 Å of both atoms' shortest: B–Ga 5.7 per nm² at 2.10–2.36 Å, B–Sb 3.8 per nm² at 2.38–2.46 Å, Hf–Ga 3.8 per nm² at 2.79–2.94 Å, Hf–Sb 5.7 per nm² at 2.81–3.01 Å", "structure": {"cell_A": [[0.0, 6.11, 0.0], [-8.64, 0.0, 0.0], [0.0, 0.0, 50.4]], "symbols": "Ga Sb Ga Sb Ga Sb Ga Sb Ga Sb Ga Sb Ga Sb Ga Sb Ga Sb Ga Sb Ga Sb Ga Sb Ga Sb Ga Sb Ga Sb Ga Sb Ga Sb Ga Sb Ga Sb Ga Sb Ga Sb Ga Sb B Hf B B Hf B B Hf B B Hf B B Hf B B Hf B B Hf B B Hf B B Hf B B Hf B B Hf B B Hf B B Hf B B Hf B B Hf B B Hf B B Hf B B Hf B B Hf B B Hf B B Hf B B Hf B B Hf B B Hf B", "substrate_atoms": 44, "positions_from_the_learned_potential_A": [[-0.01, 0.46, 8.39], [-2.17, 1.74, 7.61], [-2.16, 3.03, 9.94], [-8.64, 4.57, 10.07], [-4.32, 0.01, 12.21], [-2.16, 1.55, 12.18], [-2.16, 3.05, 14.36], [-4.32, 4.58, 14.36], [-4.32, 0.0, 16.52], [-2.16, 1.53, 16.52], [-2.16, 3.05, 18.68], [-4.32, 4.58, 18.68], [-4.32, 0.0, 20.84], [-2.16, 1.53, 20.84], [-2.16, 3.05, 23.0], [-4.32, 4.58, 23.0], [-4.37, 0.01, 25.16], [-2.16, 1.46, 25.13], [-2.17, 3.19, 27.08], [-4.33, 4.61, 27.34], [-4.33, 5.4, 29.94], [-1.9, 2.14, 29.47], [-4.33, 0.46, 8.39], [-6.49, 1.74, 7.61], [-6.48, 3.03, 9.94], [-4.32, 4.57, 10.07], [-8.64, 0.01, 12.21], [-6.48, 1.55, 12.18], [-6.48, 3.05, 14.36], [0.0, 4.58, 14.36], [0.0, 0.0, 16.52], [-6.48, 1.53, 16.52], [-6.48, 3.05, 18.68], [0.0, 4.58, 18.68], [0.0, 0.0, 20.84], [-6.48, 1.53, 20.84], [-6.48, 3.05, 23.0], [0.0, 4.58, 23.0], [-8.6, 0.0, 25.15], [-6.49, 1.57, 25.18], [-6.46, 3.04, 27.4], [-0.0, 4.62, 27.33], [-0.36, 6.06, 29.56], [-6.39, 1.11, 29.4], [-5.01, 0.98, 42.79], [-3.19, 5.57, 42.52], [-5.62, 5.57, 42.28], [-6.74, 5.57, 40.75], [-4.87, 0.98, 40.38], [-2.99, 5.57, 40.07], [-4.08, 5.57, 38.61], [-6.52, 5.57, 38.26], [-4.62, 0.98, 37.91], [-5.71, 0.98, 36.48], [-3.82, 5.57, 36.13], [-6.25, 5.57, 35.77], [-3.02, 0.99, 34.33], [-5.46, 0.99, 33.99], [-3.57, 5.57, 33.63], [-4.72, 5.57, 32.25], [-2.82, 0.94, 31.84], [-5.23, 1.01, 31.54], [-0.69, 2.51, 42.79], [-7.51, 0.99, 42.52], [-1.3, 0.98, 42.28], [-2.42, 0.98, 40.75], [-0.55, 2.51, 40.38], [-7.31, 0.98, 40.07], [-8.4, 0.98, 38.61], [-2.2, 0.99, 38.26], [-0.3, 2.51, 37.91], [-1.39, 2.51, 36.48], [-8.14, 0.99, 36.12], [-1.93, 0.98, 35.77], [-7.34, 2.51, 34.34], [-1.15, 2.51, 33.99], [-7.89, 0.99, 33.63], [-0.35, 0.99, 32.21], [-7.12, 2.53, 31.86], [-0.87, 2.5, 31.54], [-5.01, 4.04, 42.79], [-3.19, 2.51, 42.52], [-5.62, 2.51, 42.28], [-6.74, 2.51, 40.75], [-4.87, 4.04, 40.38], [-2.99, 2.51, 40.07], [-4.08, 2.51, 38.61], [-6.52, 2.51, 38.26], [-4.62, 4.04, 37.91], [-5.71, 4.04, 36.48], [-3.82, 2.51, 36.12], [-6.25, 2.51, 35.77], [-3.02, 4.04, 34.32], [-5.46, 4.04, 34.0], [-3.58, 2.51, 33.61], [-4.66, 2.53, 32.13], [-2.8, 4.04, 31.8], [-5.26, 4.05, 31.51], [-0.69, 5.57, 42.79], [-7.51, 4.04, 42.52], [-1.3, 4.04, 42.28], [-2.42, 4.04, 40.75], [-0.55, 5.57, 40.38], [-7.31, 4.04, 40.07], [-8.4, 4.04, 38.61], [-2.2, 4.04, 38.26], [-0.3, 5.57, 37.91], [-1.39, 5.57, 36.48], [-8.14, 4.04, 36.12], [-1.93, 4.04, 35.77], [-7.35, 5.57, 34.33], [-1.14, 5.56, 33.98], [-7.89, 4.04, 33.64], [-0.34, 4.03, 32.16], [-7.12, 5.55, 31.84], [-0.87, 5.55, 31.54]], "relaxed_positions_A": [[-0.01, 0.46, 8.39], [-2.17, 1.74, 7.61], [-2.16, 3.03, 9.94], [-8.64, 4.57, 10.07], [-4.32, 0.01, 12.21], [-2.16, 1.55, 12.18], [-2.16, 3.05, 14.36], [-4.32, 4.58, 14.36], [-4.32, 0.0, 16.52], [-2.16, 1.53, 16.52], [-2.16, 3.05, 18.68], [-4.32, 4.58, 18.68], [-4.32, 0.0, 20.84], [-2.16, 1.53, 20.84], [-2.16, 3.05, 23.0], [-4.32, 4.58, 23.0], [-4.38, 0.0, 25.16], [-2.15, 1.44, 25.12], [-2.12, 3.2, 27.04], [-4.3, 4.6, 27.33], [-4.32, 5.4, 29.92], [-1.94, 2.17, 29.46], [-4.33, 0.46, 8.39], [-6.49, 1.74, 7.61], [-6.48, 3.03, 9.94], [-4.32, 4.57, 10.07], [-8.64, 0.01, 12.21], [-6.48, 1.55, 12.18], [-6.48, 3.05, 14.36], [0.0, 4.58, 14.36], [0.0, 0.0, 16.52], [-6.48, 1.53, 16.52], [-6.48, 3.05, 18.68], [0.0, 4.58, 18.68], [0.0, 0.0, 20.84], [-6.48, 1.53, 20.84], [-6.48, 3.05, 23.0], [0.0, 4.58, 23.0], [-8.57, -0.01, 25.16], [-6.48, 1.58, 25.19], [-6.43, 3.03, 27.42], [0.03, 4.62, 27.34], [-0.44, 6.06, 29.56], [-6.42, 1.05, 29.4], [-5.01, 0.99, 42.82], [-3.19, 5.58, 42.55], [-5.61, 5.57, 42.31], [-6.74, 5.57, 40.78], [-4.86, 0.99, 40.4], [-2.98, 5.57, 40.1], [-4.08, 5.57, 38.64], [-6.51, 5.58, 38.29], [-4.62, 0.99, 37.94], [-5.71, 0.99, 36.5], [-3.82, 5.57, 36.13], [-6.26, 5.58, 35.79], [-3.04, 0.99, 34.33], [-5.47, 1.0, 34.01], [-3.59, 5.57, 33.62], [-4.72, 5.58, 32.24], [-2.81, 0.94, 31.83], [-5.23, 1.01, 31.55], [-0.69, 2.52, 42.82], [-7.51, 0.99, 42.55], [-1.29, 0.99, 42.31], [-2.42, 0.99, 40.78], [-0.54, 2.52, 40.4], [-7.31, 0.99, 40.1], [-8.4, 0.99, 38.64], [-2.19, 0.99, 38.29], [-0.3, 2.52, 37.94], [-1.39, 2.52, 36.5], [-8.15, 0.99, 36.15], [-1.94, 0.99, 35.79], [-7.35, 2.52, 34.34], [-1.16, 2.52, 33.99], [-7.9, 1.0, 33.64], [-0.36, 1.0, 32.22], [-7.12, 2.54, 31.87], [-0.86, 2.51, 31.54], [-5.01, 4.05, 42.82], [-3.19, 2.52, 42.55], [-5.61, 2.52, 42.31], [-6.74, 2.52, 40.78], [-4.86, 4.05, 40.4], [-2.98, 2.52, 40.1], [-4.08, 2.52, 38.64], [-6.51, 2.52, 38.29], [-4.62, 4.05, 37.94], [-5.71, 4.05, 36.5], [-3.82, 2.52, 36.14], [-6.26, 2.52, 35.8], [-3.03, 4.04, 34.31], [-5.47, 4.04, 34.01], [-3.59, 2.51, 33.61], [-4.68, 2.53, 32.14], [-2.81, 4.03, 31.82], [-5.26, 4.06, 31.52], [-0.69, 5.57, 42.82], [-7.51, 4.05, 42.55], [-1.29, 4.05, 42.31], [-2.42, 4.05, 40.78], [-0.54, 5.57, 40.4], [-7.31, 4.05, 40.1], [-8.4, 4.05, 38.64], [-2.19, 4.05, 38.29], [-0.3, 5.57, 37.94], [-1.39, 5.57, 36.5], [-8.15, 4.05, 36.15], [-1.94, 4.05, 35.79], [-7.35, 5.57, 34.34], [-1.15, 5.57, 33.99], [-7.91, 4.05, 33.64], [-0.35, 4.03, 32.17], [-7.13, 5.56, 31.85], [-0.87, 5.56, 31.56]], "largest_force_eV_per_A": 0.021}, "run_times": ["structure search with the learned potential PET-MAD and D3 (116 atoms): 226 s on 16 vCPUs (AMD EPYC).", "r²SCAN+rVV10 potentials and edges of a bulk crystal in our DFT code (2 atoms): 4 s on 16 vCPUs (AMD EPYC).", "HSE06 band edges of a bulk crystal in our DFT code (2 atoms): 8 s on 16 vCPUs (AMD EPYC).", "r²SCAN+rVV10 relaxation of a slab in our DFT code, 3 runs (44 to 116 atoms): 58 to 502 s each on 16 vCPUs (Intel Xeon).", "r²SCAN+rVV10 single point of a slab in our DFT code, 3 runs (44 to 116 atoms): 66 to 512 s each on 16 vCPUs (AMD EPYC, Intel Xeon)."]}